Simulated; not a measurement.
{"material": "P6₃/mmc Ru(0001) on Immm Sr₂PdO₃(001)", "family": "metals on semiconductors and insulators", "design": {"substrate": "Sr2PdO3", "film": "Ru", "fit": 1}, "method": "One abrupt interface between two stoichiometric slabs in vacuum, at 0 K, with the film strained to the substrate. Indices are on the axes of each space group's standard setting. Each crystal was relaxed beforehand in r²SCAN+rVV10 in VASP. The learned potential PET-MAD ranked its faces and endings, and with D3 chose the arrangement, and but for magnetic metals and some other magnets set the film's thinning and inner displacements and each slab's far face, which DFT holds as they are. r²SCAN+rVV10 in our DFT code (PAW, 480 eV, dipole correction) relaxed up to 6 Å on each side of the interface, and the same atoms of each slab alone, for up to three pairs of endings. The values are those of the pair with the highest work of separation less the cost of its two cuts, which is the potential's less what the bare slabs gain in DFT. Band edges are those of the unstrained bulk crystals in HSE06, plus any spin–orbit shift from r²SCAN in VASP, lined up by the atoms' potentials in each slab's middle, and followed to the interface along any field there.", "check_against_measurements": {"summary": "The barriers were compared with published measurements on 249 pairs, whatever face was measured and with a pair's two barriers related by its measured gap, and were 0.45 eV off for electrons and 0.53 for holes (root mean square), with the largest misses on wide gaps. Their differences between two substrates under one metal beat predicting none, though for electrons only narrowly without the gaps of over 5 eV, but those between two metals on one substrate didn't: they were 0.44 eV off against 0.38, though 70% of those measured at 0.2 eV or more had the right sign. The works were compared with those of 62 pairs, mostly from liquid drops on ceramics or glass and then raised by 28% (the median by which the solid metals' calculated surface energies exceed their liquids' measured surface tensions), and were 0.76 J/m² too high on average, most of all on nitrides, SiC and diamond, and their differences were worse than predicting none (1.04 against 0.54 J/m²). The dipole is unchecked. Where two metals' barriers were calculated to differ by 0.65 eV or more, the measured difference was typically a third of that, so a ranking of metals is the calculation's, and may not hold in real contacts. The 25 electron barriers that were calculated at 0.6 eV or less, with 1.5 eV or more for holes, were 0.5 eV too low on average. About a fifth of the library was added after this comparison: most of its magnets, ordered alloys and semimetals, every crystal of over 24 atoms, and those with Pr, Nd or a noble gas. Eleven electron barriers with those metals, seven of them Cr's, were then 0.77 eV off, or 0.43 without Cr on BN, which was 2.2 eV too low. Three more were stopped unfinished.", "properties": {"electron barrier": {"bar": "missed, with an error in a change of substrate of 0.63 eV, against a bar of 0.40 and 1.31 for predicting no change", "least_change_taken_as_resolved": "0.65 eV"}, "hole barrier": {"bar": "missed, with an error in a change of substrate of 0.80 eV, against a bar of 0.40 and 1.71 for predicting no change", "least_change_taken_as_resolved": "0.8 eV"}}, "failed": {"a barrier's change between two metals on one substrate": "an error of 0.44 eV, against a bar of 0.40 and 0.38 for predicting no change", "work of separation": "an error in a change of 1.04 J/m², against a bar of 0.45 and 0.54 for predicting no change"}}, "known_limit": "Against measurements of liquid metals on crystals with a gap, this method's works of separation did worse than predicting no change. They are those of ideal, clean faces, and can be many times the measured ones, above all on diamond, SiC and nitrides. Our DFT code often warns that a k-mesh, which is shifted off Γ, lacks the crystal's symmetry. For 107 bulk crystals with that warning, the HSE06 gaps were within 0.1 eV of VASP's. Its effect on the slabs is untested.", "warnings": ["Nothing tests how far the two crystals would react in time, or whether this interface could be grown. Other faces, endings or oxygen contents can give very different values."], "substrate": {"formula": "Sr2PdO3", "space_group": "Immm", "lattice_lengths_A": [3.518, 3.992, 12.779], "face": "(001)", "cells_in_the_ending": 1, "outer_planes_before_relaxing": "SrO, PdO at 2.0 Å", "on_the_relaxed_bare_face": "each element's outermost atom lies at a depth of 0.0 Å for O, 0.2 Å for Sr and 2.0 Å for Pd", "hse06_gap_eV": 2.03, "r2scan_rvv10_gap_without_spin_orbit_coupling_eV": 0.57, "spin_orbit_coupling_included": true, "bare_ionisation_energy_eV": 3.9, "bare_electron_affinity_eV": 1.87}, "film": {"formula": "Ru", "space_group": "P6_3/mmc", "lattice_lengths_A": [2.699, 2.699, 4.267], "face": "(0001)", "cells_in_the_ending": 1, "outer_planes_before_relaxing": "Ru, Ru at 2.1 Å", "note": "The lattice lengths are the unstrained crystal's, and the bare levels the strained film's.", "bare_work_function_eV": 5.16}, "fit": "9 cells of Ru(0001) on 4 of Sr₂PdO₃(001), with [2-1-10] along [010], in 56.2 Å² and 150 atoms; the film is strained by +0.3% and −1.4% in the plane and +0.4% along its normal", "values": {"electron_barrier_eV": 0.63, "hole_barrier_eV": 1.4, "work_of_separation_J_per_m2": 0.93, "shortest_distance_across_A": 2.28, "interface_dipole_eV": 2.67}, "standard_errors": {}, "definitions": {"electron_barrier_eV": "The substrate's conduction edge less the Fermi level.", "hole_barrier_eV": "The Fermi level less the substrate's valence edge.", "work_of_separation_J_per_m2": "The energy to part the interface into two relaxed slabs, with the film still strained.", "shortest_distance_across_A": "The shortest distance between an atom of the substrate and one of the film.", "interface_dipole_eV": "How far joining raises the film's levels against the substrate's, from where a common vacuum level puts them."}, "search": ["the learned potential PET-MAD, with D3's dispersion, relaxed 32 placings, and has a work of separation of 1.06 J/m² for this one", "Sr₂PdO₃ ends, before relaxing and in one cell of its face, in SrO, PdO at 2.0 Å", "Ru ends, before relaxing and in one cell of its face, in Ru, Ru at 2.1 Å"], "other_endings": [], "bonding": "shortest distance across 2.28 Å (Ru–O, the film's atom first); contacts within 1.17 times their covalent radii and 0.7 Å of both atoms' shortest: Ru–O 1.8 per nm² at 2.28 Å, Ru–Sr 17.8 per nm² at 3.04–3.59 Å", "structure": {"cell_A": [[0.0, 7.985, 0.0], [-7.037, -3.992, 0.0], [0.0, 0.0, 50.4]], "symbols": "O Sr Pd O Sr O O Sr Pd O Sr O O Sr Pd O Sr O O Sr Pd O Sr O O Sr Pd O Sr O O Sr Pd O Sr O O Sr Pd O Sr O O Sr Pd O Sr O O Sr Pd O Sr O O Sr Pd O Sr O O Sr Pd O Sr O O Sr Pd O Sr O O Sr Pd O Sr O O Sr Pd O Sr O O Sr Pd O Sr O O Sr Pd O Sr O Ru Ru Ru Ru Ru Ru Ru Ru Ru Ru Ru Ru Ru Ru Ru Ru Ru Ru Ru Ru Ru Ru Ru Ru Ru Ru Ru Ru Ru Ru Ru Ru Ru Ru Ru Ru Ru Ru Ru Ru Ru Ru Ru Ru Ru Ru Ru Ru Ru Ru Ru Ru Ru Ru", "substrate_atoms": 96, "positions_from_the_learned_potential_A": [[-1.76, 2.0, 6.99], [-0.0, 7.98, 7.13], [-1.76, 1.99, 9.03], [-1.77, 3.99, 8.95], [-3.52, 3.99, 10.89], [-1.76, 1.99, 11.08], [-3.52, 3.99, 13.36], [-1.76, 2.0, 13.53], [-3.52, 3.99, 15.41], [-3.52, 2.0, 15.41], [-1.76, 2.0, 17.28], [-3.52, 3.99, 17.45], [-1.76, 2.0, 19.75], [-0.0, 0.0, 19.92], [-1.76, 2.0, 21.8], [-1.76, 3.99, 21.8], [-3.52, 3.99, 23.67], [-1.76, 2.0, 23.84], [-3.5, 0.01, 26.14], [-1.76, 1.99, 26.29], [-3.45, 0.0, 28.2], [-3.55, 2.01, 28.25], [-1.73, 1.97, 30.01], [-0.05, 0.01, 30.25], [-1.76, 5.99, 6.99], [-0.0, 3.99, 7.13], [-1.76, 5.99, 9.03], [-1.77, -0.0, 8.95], [-3.52, -0.0, 10.89], [-1.76, 5.99, 11.08], [-3.52, -0.0, 13.36], [-1.76, 5.99, 13.53], [-3.52, -0.0, 15.41], [-3.52, 5.99, 15.41], [-1.76, 5.99, 17.28], [-3.52, -0.0, 17.45], [-1.76, 5.99, 19.75], [-0.0, 3.99, 19.92], [-1.76, 5.99, 21.8], [-1.76, -0.0, 21.8], [-3.52, -0.0, 23.67], [-1.76, 5.99, 23.84], [-3.51, 3.98, 26.2], [-1.75, 5.99, 26.29], [-3.44, 4.0, 28.24], [-3.56, -2.0, 28.2], [-1.74, 6.02, 30.0], [-0.01, 3.99, 30.2], [-5.28, -2.0, 6.99], [-3.52, 3.99, 7.13], [-5.28, -2.0, 9.03], [-5.28, -0.0, 8.95], [-0.0, 3.99, 10.89], [-5.28, -2.0, 11.08], [-7.04, -0.0, 13.36], [-5.28, -2.0, 13.53], [-7.04, -0.0, 15.41], [-7.04, -2.0, 15.41], [-5.28, -2.0, 17.28], [-7.04, -0.0, 17.45], [-5.28, -2.0, 19.75], [-3.52, 3.99, 19.92], [-5.28, -2.0, 21.8], [-5.28, -0.0, 21.8], [-7.04, -0.0, 23.67], [-5.28, -2.0, 23.84], [-0.01, 0.0, 26.13], [-5.27, -1.99, 26.3], [-0.08, 0.0, 28.18], [-6.96, -2.0, 28.17], [-5.29, -1.95, 30.01], [-3.46, 4.03, 30.44], [-5.28, 2.0, 6.99], [-3.52, -0.0, 7.13], [-5.28, 1.99, 9.03], [-5.28, 3.99, 8.95], [-0.0, -0.0, 10.89], [-5.28, 1.99, 11.08], [-7.04, 3.99, 13.36], [-5.28, 2.0, 13.53], [-7.04, 3.99, 15.41], [-7.04, 2.0, 15.41], [-5.28, 2.0, 17.28], [-7.04, 3.99, 17.45], [-5.28, 2.0, 19.75], [-3.52, 0.0, 19.92], [-5.28, 2.0, 21.8], [-5.28, 3.99, 21.8], [-7.04, 3.99, 23.67], [-5.28, 2.0, 23.84], [-0.03, 4.0, 26.11], [-5.27, 1.99, 26.31], [-0.08, 3.99, 28.16], [-6.97, 2.0, 28.18], [-5.3, 1.97, 30.02], [-3.5, -0.01, 30.26], [-4.04, 5.43, 43.41], [-3.25, 4.1, 41.35], [-4.04, 5.43, 39.19], [-3.25, 4.1, 37.07], [-4.0, 5.42, 34.87], [-3.28, 4.09, 32.55], [-4.04, 0.11, 43.41], [-3.25, -1.22, 41.35], [-4.04, 0.11, 39.19], [-3.25, -1.23, 37.07], [-4.04, 0.11, 34.93], [-3.27, -1.18, 32.82], [-4.04, 2.77, 43.41], [-3.25, 1.44, 41.35], [-4.04, 2.77, 39.19], [-3.25, 1.45, 37.07], [-4.01, 2.79, 34.88], [-3.27, 1.41, 32.85], [-1.7, 6.76, 43.41], [-0.9, 5.43, 41.35], [-1.69, 6.76, 39.19], [-0.92, 5.43, 37.07], [-1.7, 6.77, 34.88], [-0.86, 5.42, 32.89], [-1.7, 1.44, 43.41], [-0.9, 0.11, 41.35], [-1.69, 1.44, 39.19], [-0.91, 0.11, 37.07], [-1.69, 1.44, 34.88], [-0.85, 0.11, 32.79], [-1.7, 4.1, 43.41], [-0.9, 2.77, 41.35], [-1.69, 4.1, 39.19], [-0.92, 2.77, 37.07], [-1.73, 4.1, 34.89], [-0.86, 2.79, 32.88], [-6.39, 4.1, 43.41], [-5.59, 2.77, 41.35], [-6.38, 4.1, 39.19], [-5.58, 2.78, 37.08], [-6.4, 4.1, 34.97], [-5.62, 2.77, 32.93], [-6.39, -1.22, 43.41], [-5.59, -2.55, 41.35], [-6.38, -1.22, 39.19], [-5.58, -2.55, 37.07], [-6.39, -1.22, 34.98], [-5.62, -2.55, 32.94], [-6.39, 1.44, 43.41], [-5.59, 0.11, 41.35], [-6.38, 1.44, 39.19], [-5.59, 0.11, 37.09], [-6.39, 1.44, 34.98], [-5.6, 0.11, 32.91]], "relaxed_positions_A": [[-1.76, 2.0, 6.99], [-0.0, 7.98, 7.13], [-1.76, 1.99, 9.03], [-1.77, 3.99, 8.95], [-3.52, 3.99, 10.89], [-1.76, 1.99, 11.08], [-3.52, 3.99, 13.36], [-1.76, 2.0, 13.53], [-3.52, 3.99, 15.41], [-3.52, 2.0, 15.41], [-1.76, 2.0, 17.28], [-3.52, 3.99, 17.45], [-1.76, 2.0, 19.75], [0.0, 0.0, 19.92], [-1.76, 2.0, 21.8], [-1.76, 3.99, 21.8], [-3.52, 3.99, 23.67], [-1.76, 2.0, 23.84], [-3.51, 0.01, 26.13], [-1.76, 1.99, 26.29], [-3.48, 0.0, 28.2], [-3.54, 2.0, 28.2], [-1.75, 1.99, 30.01], [-0.05, 0.01, 30.25], [-1.76, 5.99, 6.99], [-0.0, 3.99, 7.13], [-1.76, 5.99, 9.03], [-1.77, -0.0, 8.95], [-3.52, -0.0, 10.89], [-1.76, 5.99, 11.08], [-3.52, 0.0, 13.36], [-1.76, 5.99, 13.53], [-3.52, 0.0, 15.41], [-3.52, 5.99, 15.41], [-1.76, 5.99, 17.28], [-3.52, 0.0, 17.45], [-1.76, 5.99, 19.75], [0.0, 3.99, 19.92], [-1.76, 5.99, 21.8], [-1.76, 0.0, 21.8], [-3.52, 0.0, 23.67], [-1.76, 5.99, 23.84], [-3.51, 3.99, 26.19], [-1.75, 5.99, 26.29], [-3.47, 4.0, 28.24], [-3.55, -2.0, 28.18], [-1.75, 6.0, 30.01], [0.0, 3.99, 30.22], [-5.28, -2.0, 6.99], [-3.52, 3.99, 7.13], [-5.28, -2.0, 9.03], [-5.28, -0.0, 8.95], [-0.0, 3.99, 10.89], [-5.28, -2.0, 11.08], [-7.04, 0.0, 13.36], [-5.28, -2.0, 13.53], [-7.04, 0.0, 15.41], [-7.04, -2.0, 15.41], [-5.28, -2.0, 17.28], [-7.04, 0.0, 17.45], [-5.28, -2.0, 19.75], [-3.52, 3.99, 19.92], [-5.28, -2.0, 21.8], [-5.28, 0.0, 21.8], [-7.04, 0.0, 23.67], [-5.28, -2.0, 23.84], [-0.0, 0.0, 26.12], [-5.28, -1.99, 26.3], [-0.07, 0.0, 28.19], [-6.99, -2.0, 28.16], [-5.29, -1.97, 30.01], [-3.48, 4.01, 30.39], [-5.28, 2.0, 6.99], [-3.52, -0.0, 7.13], [-5.28, 1.99, 9.03], [-5.28, 3.99, 8.95], [-0.0, -0.0, 10.89], [-5.28, 1.99, 11.08], [-7.04, 3.99, 13.36], [-5.28, 2.0, 13.53], [-7.04, 3.99, 15.41], [-7.04, 2.0, 15.41], [-5.28, 2.0, 17.28], [-7.04, 3.99, 17.45], [-5.28, 2.0, 19.75], [-3.52, 0.0, 19.92], [-5.28, 2.0, 21.8], [-5.28, 3.99, 21.8], [-7.04, 3.99, 23.67], [-5.28, 2.0, 23.84], [-0.03, 4.0, 26.11], [-5.28, 1.99, 26.3], [-0.05, 3.99, 28.18], [-6.99, 2.0, 28.16], [-5.29, 1.98, 30.01], [-3.51, -0.0, 30.26], [-4.04, 5.4, 43.46], [-3.25, 4.08, 41.4], [-4.04, 5.41, 39.24], [-3.24, 4.09, 37.07], [-4.01, 5.4, 34.92], [-3.27, 4.07, 32.66], [-4.04, 0.08, 43.46], [-3.25, -1.25, 41.4], [-4.04, 0.08, 39.24], [-3.24, -1.23, 37.07], [-4.04, 0.09, 34.95], [-3.27, -1.2, 32.88], [-4.04, 2.74, 43.46], [-3.25, 1.41, 41.4], [-4.04, 2.75, 39.24], [-3.23, 1.44, 37.08], [-4.02, 2.76, 34.92], [-3.26, 1.39, 32.9], [-1.7, 6.74, 43.46], [-0.9, 5.41, 41.4], [-1.69, 6.74, 39.24], [-0.9, 5.43, 37.08], [-1.69, 6.75, 34.94], [-0.87, 5.41, 32.94], [-1.7, 1.41, 43.46], [-0.9, 0.08, 41.4], [-1.69, 1.41, 39.24], [-0.9, 0.1, 37.08], [-1.69, 1.42, 34.93], [-0.85, 0.1, 32.83], [-1.7, 4.07, 43.46], [-0.9, 2.74, 41.4], [-1.69, 4.08, 39.24], [-0.9, 2.77, 37.09], [-1.72, 4.09, 34.94], [-0.87, 2.78, 32.92], [-6.39, 4.07, 43.46], [-5.59, 2.74, 41.4], [-6.38, 4.08, 39.24], [-5.57, 2.77, 37.09], [-6.39, 4.09, 35.0], [-5.62, 2.76, 32.96], [-6.39, -1.25, 43.46], [-5.59, -2.58, 41.4], [-6.38, -1.25, 39.24], [-5.57, -2.56, 37.09], [-6.38, -1.24, 34.99], [-5.62, -2.58, 32.97], [-6.39, 1.41, 43.46], [-5.59, 0.08, 41.4], [-6.38, 1.41, 39.24], [-5.58, 0.1, 37.09], [-6.38, 1.42, 34.99], [-5.61, 0.09, 32.92]], "largest_force_eV_per_A": 0.056}, "run_times": ["structure search with the learned potential PET-MAD and D3 (150 atoms): 307 s on 16 vCPUs (AMD EPYC).", "r²SCAN+rVV10 potentials and edges of a bulk crystal in our DFT code (6 atoms): 5 s on 16 vCPUs (AMD EPYC).", "HSE06 band edges of a bulk crystal in our DFT code (6 atoms): 12 s on 16 vCPUs (AMD EPYC).", "r²SCAN+rVV10 relaxation of a slab in our DFT code, 3 runs (54 to 150 atoms): 57 to 851 s each on 16 vCPUs (AMD EPYC, Intel Xeon).", "r²SCAN+rVV10 single point of a slab in our DFT code (150 atoms): 368 s on 60 vCPUs (AMD EPYC).", "r²SCAN+rVV10 single point of a slab in our DFT code, 2 runs (54 to 96 atoms): 123 to 199 s each on 16 vCPUs (AMD EPYC, Intel Xeon)."]}